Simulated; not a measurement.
{"film": "amorphous In–Ga–Zn oxide (In:Ga:Zn = 4:2:3)", "defect": "an added H₂ molecule", "series": "H₂ molecules in amorphous In–Ga–Zn oxide (In:Ga:Zn = 4:2:3), from site to site", "method": "Plane-wave PAW DFT in our DFT code, at the one k-point (¼, ¼, ¼) and at the film's own fixed lattice. r²SCAN found the structures, with the middle of a smooth cutoff at 330 eV in the searches and then at 540 eV. HSE06, DD-PBE0 and HISS are single points at those structures, at 510 eV. DD-PBE0 has 1/ε∞ = 0.267 of exact exchange, by the film's calculated ε∞, and HISS is a double range-separated hybrid. An even number of electrons was relaxed without spin, and then tested for a lower magnetic state in r²SCAN, but in the hybrids only at saddles with a narrow gap. \"HSE06, relaxed\" is no single point, but has each structure converged again in HSE06. At each charge DFT relaxed starting structures about the site, and for a full shell that stayed there a learned potential proposed more. The lowest form at the site was taken, which needn't be the lowest in the cell. Where hops were searched, it then settled, step by step, into any lower minimum that it reaches with its electrons kept, either over less than 0.2 eV or, if that minimum is no hop away, by a way no higher than its lowest hop. Values are for the settled form unless they say otherwise. Only intact H₂ was searched, and a split pair may lie lower. Its turning is treated as a harmonic vibration, which is crude in a wide void. A hop moves an O or H by over 1.5 Å to another site, or changes what an H is bonded to. It keeps any trapped electrons at every minimum and saddle on its way, and in r²SCAN has a barrier back of at least 0.15 eV. Its barrier is r²SCAN's highest saddle over the start, with no zero-point energy or correction for images. Where it has several, those within 0.1 eV of that one were tested too, and some lower ones, as where its prefactor is large. Its rate adds the waiting time over any of them that lengthens the wait by a quarter or more in some method. An untested one may still be the slowest. A rate is along that one way, and counts no time in any minimum but the start. A hop's end may fall further. A single hop may be undone, so these aren't the activation energies of diffusion. Climbing-image nudged elastic bands (NEBs) ran towards the likeliest neighbouring minima. A saddle was sought at each hump, and any that converged was relaxed down both sides, until saddles, or NEBs with no hump, joined the two ends, or a few rounds had run. The lowest hops found are given, with each sort of end in turn. Rates are from harmonic transition-state theory with quantum modes and no thermal expansion, times Skodje and Truhlar's tunnelling factor for a parabolic barrier. A prefactor is one saddle's rate divided by exp(−barrier/kT), so it includes the zero-point energy, which the barrier leaves out. Every method's rate has r²SCAN's prefactor, in which any other mode within 15 cm⁻¹ of zero counts as 15. The modes are the whole cell's, at the lower cutoff. Structures and charges are r²SCAN's. In, Ga and Zn count as bonded to O within 2.65, 2.35 and 2.5 Å, and to H within 2.45, 2.2 and 2.25. A bond to O is broken or made if it passes that by 0.15 Å on both sides. Coordinates are in Å from the O, the vacant site, the H or the middle of two H.", "film's_making": "The film is modelled by 6 cubic, periodic and stoichiometric cells of 168 atoms, with no surface and no hydrogen of their own. A learned potential cooled each from a melt, at 10 K/ps from 1,900 to 700 K, at no pressure. 2 more of this film's cells were dropped for beginning to crystallise. r²SCAN relaxed the cells to zero pressure, though a cube keeps a shear stress of about 1 GPa, and aged them: it put a vacancy (neutral, and +2) or a proton at each O, or a hydride beside each metal atom, relaxed, undid that and relaxed again, and kept any form that was over 0.04 eV lower with no O–O or metal–metal bond. A wider search can still find lower ones. A sputtered or ALD film isn't made so, and its structure may differ.", "known_errors": "At 34 sites r²SCAN's search was repeated with twice the effort and another seed. Of their 50 lowest barriers, 37 stayed within 0.05 eV. The rest moved by a median of 24%, and three several-fold, mostly as the defect began in another form. At the full cutoff and with opposite finite differences, 12 hops' r²SCAN prefactors moved by 0.08 of a decade (root mean square; 20%), but the harmonic approximation itself wasn't tested. Converged again in cells eight times as large, in r²SCAN at the lower cutoff, 61 barriers moved by 0.10 eV (root mean square; 12% of their mean), and most where the defect rearranges the film widely. Nine more had saddles whose filled level lay over r²SCAN's conduction edge or within 0.3 eV of it, and at least four of those ionised. Even with their electrons kept at the defect, the nine fell by 25% on average (17% in HSE06 at those structures), and two by over 75%. At the same structures, 31 r²SCAN barriers differed in VASP by 0.05 eV (root mean square; 6%). Against the RPA at the same structures, 36 barriers of defects with H were on average 12% lower in r²SCAN, and 7 to 8% in HSE06 and DD-PBE0, while HISS's scattered by 12%. For 24 of bare vacancies, the root mean square difference was 5% in HSE06 and DD-PBE0, 10% in r²SCAN and 14% in HISS.", "lab_check": "We found no measured barrier or rate that is known to be this defect's, so these values are unchecked. Models of films' anneals and transistors' drift that were built on like calculations have missed their tests against measurements.", "cell": {"atoms": "In32 Ga16 Zn24 O96", "side_Å": 12.93, "film's_density_g/cm³": 6.04}, "site": "cell 2, site 95, an O that was chosen beside its cell's widest void", "charges": [{"charge": "0", "start": {"hydrogen_is": "H₂", "hydrogen": [{"nearest_O_Å": 2.211, "other_H_Å": 0.751, "Bader_charge_e": -0.04}, {"nearest_O_Å": 2.299, "other_H_Å": 0.751, "Bader_charge_e": 0.02}]}, "search": "33 relaxations at neighbouring places, 24 NEBs and 33 saddles", "hops": [{"hop": "from H₂ to one H on metal and a hydroxyl", "saddles_on_the_way": 1, "H_moves_Å": [1.66, 1.24], "film's_change": {"furthest_move": "O by 0.51 Å", "move_over_0.5_Å": "1 O", "bonds_broken": "1 In–O", "bonds_made": "1 Ga–O"}, "saddle": {"its_unstable_mode_moves_most": "H", "hydrogen": [{"nearest_O_Å": 1.26, "next_O_Å": 2.75, "between_those_O_Å": 3.34, "nearest_O's_metals": "Zn at 1.93 Å (4 O), Zn at 1.99 Å (4 O), In at 2.11 Å (5 O)", "other_H_Å": 0.951, "Bader_charge_e": 0.39}, {"nearest_O_Å": 2.191, "its_metals": "In at 2.08 Å (5 O)", "other_H_Å": 0.951, "Bader_charge_e": -0.42}], "atoms_within_3.5_Å_of_the_moving_H_xyz": "H 0.00 0.00 0.00; H 0.46 -0.81 0.18; O -0.41 1.08 -0.51; In 0.46 0.36 -2.30; Zn 0.70 2.52 0.15; O 1.14 0.67 2.42; In 0.65 -2.68 -0.71; Zn -2.31 1.66 -0.58; O 0.73 -1.66 -2.59; In 1.16 -1.45 2.62; Ga -0.38 1.64 2.74; O -1.55 -2.67 -0.96; O -3.17 -0.06 -0.90; O 0.45 -2.97 1.41; Ga -2.84 -1.72 -0.10; O 2.52 0.82 -2.06; O -2.12 1.01 2.45; O -2.37 -1.86 1.66", "imaginary_wavenumber_cm⁻¹": 653}, "end": {"hydrogen_is": "one H on metal and a hydroxyl", "hydrogen": [{"nearest_O_Å": 0.978, "next_O_Å": 2.7, "between_those_O_Å": 3.29, "nearest_O's_metals": "Zn at 1.97 Å (4 O), Zn at 2.00 Å (4 O), In at 2.22 Å (5 O)", "other_H_Å": 1.622, "Bader_charge_e": 0.58}, {"nearest_O_Å": 2.31, "its_metals": "In at 1.91 Å (5 O), In at 2.12 Å (5 O)", "other_H_Å": 1.622, "Bader_charge_e": -0.5}]}, "end_over_the_start_eV": {"r²SCAN": 0.26, "HSE06": 0.18, "DD-PBE0": 0.19, "HISS": 0.27, "HSE06, relaxed": 0.18}, "barrier_eV": {"r²SCAN": 0.43, "HSE06": 0.46, "DD-PBE0": 0.48, "HISS": 0.65, "HSE06, relaxed": 0.46}, "barrier's_range_across_methods": {"eV": 0.22, "percent_of_their_mean": 45}, "zero-point_change_eV": -0.09, "rates": {"100 °C": {"prefactor_THz": 66.0, "log10_of_the_rate_per_second": {"r²SCAN": 8.1, "HSE06": 7.6, "DD-PBE0": 7.3, "HISS": 5.1, "HSE06, relaxed": 7.6}, "range_in_decades": 3.0, "H's_rate_over_D's": 3.0}, "250 °C": {"prefactor_THz": 26.0, "log10_of_the_rate_per_second": {"r²SCAN": 9.3, "HSE06": 9.0, "DD-PBE0": 8.8, "HISS": 7.2, "HSE06, relaxed": 9.0}, "range_in_decades": 2.1, "H's_rate_over_D's": 2.4}, "400 °C": {"prefactor_THz": 16.0, "log10_of_the_rate_per_second": {"r²SCAN": 10.0, "HSE06": 9.7, "DD-PBE0": 9.6, "HISS": 8.4, "HSE06, relaxed": 9.8}, "range_in_decades": 1.7, "H's_rate_over_D's": 2.1}}}, {"hop": "from H₂ to one H on metal and a hydroxyl", "saddles_on_the_way": 1, "H_moves_Å": [0.65, 1.12], "film's_change": {"furthest_move": "O by 0.55 Å", "move_over_0.5_Å": "2 O"}, "saddle": {"its_unstable_mode_moves_most": "H", "hydrogen": [{"nearest_O_Å": 2.236, "its_metals": "In at 2.13 Å (5 O)", "other_H_Å": 1.036, "Bader_charge_e": -0.43}, {"nearest_O_Å": 1.209, "next_O_Å": 2.66, "between_those_O_Å": 3.17, "nearest_O's_metals": "In at 2.18 Å (5 O), In at 2.19 Å (6 O), In at 2.19 Å (5 O)", "other_H_Å": 1.036, "Bader_charge_e": 0.42}], "atoms_within_3.5_Å_of_the_moving_H_xyz": "H 0.00 0.00 0.00; H -0.93 -0.45 0.03; O 1.13 0.40 0.14; In 1.82 -1.67 0.10; In 0.68 1.63 1.90; In -1.29 -1.19 2.00; O 0.33 -2.35 -1.22; O -1.34 0.94 2.14; O 0.02 0.99 -2.56; In 1.79 1.50 -1.63; O 0.69 -2.08 1.88; O -0.09 3.10 0.49; Zn -1.80 2.59 -0.33; O -2.94 1.24 -1.00; In -1.80 -2.55 -1.26; In -2.08 0.53 -2.72; O -2.14 -2.64 0.79", "imaginary_wavenumber_cm⁻¹": 914}, "end": {"hydrogen_is": "one H on metal and a hydroxyl", "hydrogen": [{"nearest_O_Å": 2.47, "its_metals": "In at 1.89 Å (5 O), In at 2.23 Å (5 O)", "other_H_Å": 2.095, "Bader_charge_e": -0.48}, {"nearest_O_Å": 0.981, "next_O_Å": 2.3, "between_those_O_Å": 2.84, "nearest_O's_metals": "In at 2.23 Å (6 O), In at 2.24 Å (5 O), In at 2.27 Å (5 O)", "other_H_Å": 2.095, "Bader_charge_e": 0.59}]}, "end_over_the_start_eV": {"r²SCAN": 0.44, "HSE06": 0.38, "DD-PBE0": 0.39, "HISS": 0.47, "HSE06, relaxed": 0.38}, "barrier_eV": {"r²SCAN": 0.69, "HSE06": 0.73, "DD-PBE0": 0.75, "HISS": 0.93, "HSE06, relaxed": 0.73}, "barrier's_range_across_methods": {"eV": 0.24, "percent_of_their_mean": 32}, "zero-point_change_eV": -0.09, "rates": {"100 °C": {"prefactor_THz": 170.0, "log10_of_the_rate_per_second": {"r²SCAN": 4.9, "HSE06": 4.3, "DD-PBE0": 4.0, "HISS": 1.7, "HSE06, relaxed": 4.3}, "range_in_decades": 3.3, "H's_rate_over_D's": 4.0}, "250 °C": {"prefactor_THz": 56.0, "log10_of_the_rate_per_second": {"r²SCAN": 7.1, "HSE06": 6.7, "DD-PBE0": 6.5, "HISS": 4.8, "HSE06, relaxed": 6.7}, "range_in_decades": 2.3, "H's_rate_over_D's": 2.9}, "400 °C": {"prefactor_THz": 30.0, "log10_of_the_rate_per_second": {"r²SCAN": 8.3, "HSE06": 8.0, "DD-PBE0": 7.8, "HISS": 6.5, "HSE06, relaxed": 8.0}, "range_in_decades": 1.8, "H's_rate_over_D's": 2.4}}}, {"hop": "H₂ moves to another place", "saddles_on_the_way": 3, "H_moves_Å": [5.94, 6.48], "film's_change": {"furthest_move": "O by 0.16 Å"}, "saddle": {"its_unstable_mode_moves_most": "H", "hydrogen": [{"nearest_O_Å": 1.734, "its_metals": "Zn at 2.13 Å (4 O), In at 2.24 Å (5 O)", "other_H_Å": 0.769, "Bader_charge_e": 0.07}, {"nearest_O_Å": 1.909, "its_metals": "In at 2.06 Å (5 O)", "other_H_Å": 0.769, "Bader_charge_e": -0.09}], "atoms_within_3.5_Å_of_the_moving_H_xyz": "H 0.00 0.00 0.00; H -0.53 -0.25 0.50; O 0.94 0.00 -1.66; In -1.10 -0.60 -1.63; Zn 0.06 1.22 1.93; O -1.06 -0.38 2.15; O 1.88 0.56 1.52; In 2.64 -0.09 -0.26; O -0.16 2.70 0.47; O -2.78 -0.54 -0.37; Zn -0.31 2.65 -1.54; O -1.73 1.39 -2.17; Ga -0.58 -2.17 2.18; O 0.66 -2.91 1.07; O -0.91 -2.76 -1.87", "imaginary_wavenumber_cm⁻¹": 230}, "end": {"hydrogen_is": "H₂", "hydrogen": [{"nearest_O_Å": 2.163, "its_metals": "In at 2.30 Å (6 O)", "other_H_Å": 0.74, "Bader_charge_e": -0.02}, {"nearest_O_Å": 2.088, "its_metals": "In at 2.24 Å (6 O)", "other_H_Å": 0.74, "Bader_charge_e": -0.01}]}, "end_over_the_start_eV": {"r²SCAN": 1.01, "HSE06": 1.01, "DD-PBE0": 1.01, "HISS": 1.07, "HSE06, relaxed": 1.0}, "barrier_eV": {"r²SCAN": 1.29, "HSE06": 1.24, "DD-PBE0": 1.24, "HISS": 1.26, "HSE06, relaxed": 1.25}, "barrier's_range_across_methods": {"eV": 0.05, "percent_of_their_mean": 4}, "zero-point_change_eV": 0.04, "rates": {"100 °C": {"prefactor_THz": 0.35, "log10_of_the_rate_per_second": {"r²SCAN": -5.9, "HSE06": -5.2, "DD-PBE0": -5.3, "HISS": -5.4, "HSE06, relaxed": -5.3}, "range_in_decades": 0.7, "H's_rate_over_D's": 1.2}, "250 °C": {"prefactor_THz": 0.42, "log10_of_the_rate_per_second": {"r²SCAN": -0.8, "HSE06": -0.3, "DD-PBE0": -0.4, "HISS": -0.5, "HSE06, relaxed": -0.4}, "range_in_decades": 0.5, "H's_rate_over_D's": 1.3}, "400 °C": {"prefactor_THz": 0.45, "log10_of_the_rate_per_second": {"r²SCAN": 2.0, "HSE06": 2.4, "DD-PBE0": 2.3, "HISS": 2.3, "HSE06, relaxed": 2.3}, "range_in_decades": 0.4, "H's_rate_over_D's": 1.3}}}]}], "note_on_the_runs": "A run of rough relaxations has up to four, with the time of all and the steps of the longest.", "run_times": ["rough r²SCAN relaxations of a search, in our DFT code, 9 runs (170 atoms): 107 to 489 s each on 8 vCPUs (AMD EPYC, Intel Xeon).", "rough r²SCAN bands, with their saddles and descents, in our DFT code, 24 runs (170 atoms): 488 to 3,327 s each on 8 vCPUs (AMD EPYC).", "r²SCAN saddle search and single point, in our DFT code, 3 runs (170 atoms): 251 to 340 s each on 8 vCPUs (AMD EPYC).", "single points in HSE06, DD-PBE0, HISS, with the search for lower states, in our DFT code, 5 runs (170 atoms): 39 to 44 s each on one H200.", "HSE06 saddle search and single point, in our DFT code, 3 runs (170 atoms): 28 to 35 s each on one H200.", "r²SCAN relaxation and single point, in our DFT code, 3 runs (170 atoms): 197 to 306 s each on 8 vCPUs (AMD EPYC).", "single points in HSE06, DD-PBE0, HISS, with the search for lower states, in our DFT code (170 atoms): 63 s on one H100.", "HSE06 relaxation and single point, in our DFT code, 3 runs (170 atoms): 22 to 23 s each on one H200.", "the whole cell's rough r²SCAN force constants, by finite differences, in our DFT code, 4 runs (170 atoms): 181 to 220 s each on one H200."]}